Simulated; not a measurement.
{"material": "C2/m TaAs₂(20-1) on I4/mmm Sr₂ZnN₂(110)", "family": "metals on semiconductors and insulators", "design": {"substrate": "Sr2ZnN2", "film": "TaAs2", "fit": 1}, "method": "One abrupt interface between two stoichiometric slabs in vacuum, at 0 K, with the film strained to the substrate. Indices are on the axes of each space group's standard setting. Each crystal was relaxed beforehand in r²SCAN+rVV10 in VASP. The learned potential PET-MAD ranked its faces and endings, and with D3 chose the arrangement, and but for magnetic metals and some other magnets set the film's thinning and inner displacements and each slab's far face, which DFT holds as they are. r²SCAN+rVV10 in our DFT code (PAW, 480 eV, dipole correction) relaxed up to 6 Å on each side of the interface, and the same atoms of each slab alone, for up to three pairs of endings. The values are those of the pair with the highest work of separation less the cost of its two cuts, which is the potential's less what the bare slabs gain in DFT. Band edges are those of the unstrained bulk crystals in HSE06, plus any spin–orbit shift from r²SCAN in VASP, lined up by the atoms' potentials in each slab's middle, and followed to the interface along any field there.", "check_against_measurements": {"summary": "The barriers were compared with published measurements on 249 pairs, whatever face was measured and with a pair's two barriers related by its measured gap, and were 0.45 eV off for electrons and 0.53 for holes (root mean square), with the largest misses on wide gaps. Their differences between two substrates under one metal beat predicting none, though for electrons only narrowly without the gaps of over 5 eV, but those between two metals on one substrate didn't: they were 0.44 eV off against 0.38, though 70% of those measured at 0.2 eV or more had the right sign. The works were compared with those of 62 pairs, mostly from liquid drops on ceramics or glass and then raised by 28% (the median by which the solid metals' calculated surface energies exceed their liquids' measured surface tensions), and were 0.76 J/m² too high on average, most of all on nitrides, SiC and diamond, and their differences were worse than predicting none (1.04 against 0.54 J/m²). The dipole is unchecked. Where two metals' barriers were calculated to differ by 0.65 eV or more, the measured difference was typically a third of that, so a ranking of metals is the calculation's, and may not hold in real contacts. The 25 electron barriers that were calculated at 0.6 eV or less, with 1.5 eV or more for holes, were 0.5 eV too low on average. About a fifth of the library was added after this comparison: most of its magnets, ordered alloys and semimetals, every crystal of over 24 atoms, and those with Pr, Nd or a noble gas. Eleven electron barriers with those metals, seven of them Cr's, were then 0.77 eV off, or 0.43 without Cr on BN, which was 2.2 eV too low. Three more were stopped unfinished.", "properties": {"electron barrier": {"bar": "missed, with an error in a change of substrate of 0.63 eV, against a bar of 0.40 and 1.31 for predicting no change", "least_change_taken_as_resolved": "0.65 eV"}, "hole barrier": {"bar": "missed, with an error in a change of substrate of 0.80 eV, against a bar of 0.40 and 1.71 for predicting no change", "least_change_taken_as_resolved": "0.8 eV"}}, "failed": {"a barrier's change between two metals on one substrate": "an error of 0.44 eV, against a bar of 0.40 and 0.38 for predicting no change", "work of separation": "an error in a change of 1.04 J/m², against a bar of 0.45 and 0.54 for predicting no change"}}, "known_limit": "Against measurements of liquid metals on crystals with a gap, this method's works of separation did worse than predicting no change. They are those of ideal, clean faces, and can be many times the measured ones, above all on diamond, SiC and nitrides. Our DFT code often warns that a k-mesh, which is shifted off Γ, lacks the crystal's symmetry. For 107 bulk crystals with that warning, the HSE06 gaps were within 0.1 eV of VASP's. Its effect on the slabs is untested.", "warnings": ["Nothing tests how far the two crystals would react in time, or whether this interface could be grown. Other faces, endings or oxygen contents can give very different values."], "caution": "Some of these results are doubtful; see the notes after them.", "substrate": {"formula": "Sr2ZnN2", "space_group": "I4/mmm", "lattice_lengths_A": [3.841, 3.841, 12.784], "face": "(110)", "cells_in_the_ending": 1, "outer_planes_before_relaxing": "Sr₂ZnN₂, Sr₂ZnN₂ at 2.7 Å", "on_the_relaxed_bare_face": "each element's outermost atom lies at a depth of 0.0 Å for Zn, 0.0 Å for Sr and 0.1 Å for N", "hse06_gap_eV": 1.62, "r2scan_rvv10_gap_without_spin_orbit_coupling_eV": 1.08, "spin_orbit_coupling_included": true, "bare_ionisation_energy_eV": 3.82, "bare_electron_affinity_eV": 2.2}, "film": {"formula": "TaAs2", "space_group": "C2/m", "lattice_lengths_A": [9.348, 3.406, 7.78], "face": "(20-1)", "cells_in_the_ending": 1, "outer_planes_before_relaxing": "As₂, Ta at 0.8 Å, Ta at 1.9 Å, As₂ at 2.6 Å", "on_the_relaxed_bare_face": "each element's outermost atom lies at a depth of 0.0 Å for As and 0.8 Å for Ta", "note": "The lattice lengths are the unstrained crystal's, and the bare levels the strained film's.", "bare_work_function_eV": 5.23}, "fit": "3 cells of TaAs₂(20-1) on 2 of Sr₂ZnN₂(110), with [112] along [1-1-1], in 69.4 Å² and 144 atoms; the film is strained by +1.5% and −1.5% in the plane and +0.2% along its normal", "values": {"electron_barrier_eV": -0.03, "hole_barrier_eV": 1.65, "work_of_separation_J_per_m2": 1.1, "shortest_distance_across_A": 2.02, "interface_dipole_eV": 3.07}, "standard_errors": {"electron_barrier_eV": 0.2, "hole_barrier_eV": 0.2, "interface_dipole_eV": 0.2}, "definitions": {"electron_barrier_eV": "The substrate's conduction edge less the Fermi level.", "hole_barrier_eV": "The Fermi level less the substrate's valence edge.", "work_of_separation_J_per_m2": "The energy to part the interface into two relaxed slabs, with the film still strained.", "shortest_distance_across_A": "The shortest distance between an atom of the substrate and one of the film.", "interface_dipole_eV": "How far joining raises the film's levels against the substrate's, from where a common vacuum level puts them.", "standard_errors": "Rough allowances for tied endings, a field in a slab, charge in r²SCAN's bands or a semimetal's gap on the k-mesh. They aren't statistical, and leave out the method's own error."}, "search": ["the learned potential PET-MAD, with D3's dispersion, relaxed 32 placings, and has a work of separation of 1.50 J/m² for this one", "Sr₂ZnN₂ ends, before relaxing and in one cell of its face, in Sr₂ZnN₂, Sr₂ZnN₂ at 2.7 Å", "TaAs₂ ends, before relaxing and in one cell of its face, in As₂, Ta at 0.8 Å, Ta at 1.9 Å, As₂ at 2.6 Å"], "other_endings": [], "bonding": "shortest distance across 2.02 Å (As–N, the film's atom first); contacts within 1.17 times their covalent radii and 0.7 Å of both atoms' shortest: As–N 5.8 per nm² at 2.02–2.13 Å, As–Sr 5.8 per nm² at 2.89–3.22 Å, Ta–Zn 1.4 per nm² at 2.91 Å, Ta–Sr 2.9 per nm² at 3.25–3.26 Å", "structure": {"cell_A": [[2.716, 6.392, 0.0], [-8.148, 6.392, 0.0], [0.0, 0.0, 50.4]], "symbols": "Sr Sr Zn N N Sr Sr Zn N N Sr Sr Zn N N Sr Sr Zn N N Sr Sr Zn N N Sr Sr Zn N N Sr Sr Zn N N Sr Sr Zn N N Sr Sr Zn N N Sr Sr Zn N N Sr Sr Zn N N Sr Sr Zn N N Sr Sr Zn N N Sr Sr Zn N N Sr Sr Zn N N Sr Sr Zn N N Sr Sr Zn N N Sr Sr Zn N N As As Ta Ta As As As As Ta Ta As As As As Ta Ta As As As As Ta Ta As As As As Ta Ta As As As As Ta Ta As As As As Ta Ta As As As As Ta Ta As As As As Ta Ta As As", "substrate_atoms": 90, "positions_from_the_learned_potential_A": [[0.0, 4.3, 7.3], [-5.43, 8.48, 7.3], [2.71, 6.39, 7.24], [-0.0, 1.82, 7.35], [-5.44, 10.96, 7.35], [-5.43, 10.77, 9.98], [-0.0, 2.02, 9.98], [-5.43, 6.39, 9.94], [-5.43, 8.21, 9.94], [-0.01, 4.57, 9.95], [0.0, 4.37, 12.68], [-5.43, 8.41, 12.68], [-2.72, 6.39, 12.68], [0.0, 1.83, 12.68], [-5.43, 10.96, 12.68], [-5.43, 10.76, 15.39], [0.0, 2.02, 15.39], [-5.43, 6.39, 15.39], [-5.43, 8.22, 15.39], [0.0, 4.57, 15.39], [0.0, 4.37, 18.11], [-5.43, 8.41, 18.11], [0.0, 0.0, 18.11], [0.0, 1.83, 18.11], [-5.43, 10.96, 18.11], [-5.43, 10.76, 20.83], [0.0, 2.02, 20.83], [-5.43, 6.39, 20.83], [-5.43, 8.22, 20.83], [0.0, 4.57, 20.83], [0.0, 4.37, 23.54], [-5.43, 8.41, 23.54], [0.0, 0.0, 23.54], [0.0, 1.83, 23.54], [-5.43, 10.96, 23.54], [-5.42, 10.77, 26.2], [-0.0, 2.01, 26.19], [-5.42, 6.39, 26.26], [-5.42, 8.22, 26.29], [0.0, 4.57, 26.25], [0.0, 4.38, 28.81], [-5.47, 8.4, 28.87], [0.0, 0.02, 29.24], [-0.04, 1.89, 28.99], [-5.4, 10.9, 29.02], [-5.43, 4.3, 7.3], [0.0, 8.48, 7.3], [-2.72, 6.39, 7.24], [-2.72, 8.21, 7.35], [-2.73, 4.57, 7.35], [-2.72, 4.38, 9.98], [-2.72, 8.41, 9.98], [-0.0, 6.39, 9.94], [-0.0, 8.21, 9.94], [-5.44, 4.57, 9.95], [-5.43, 4.37, 12.68], [0.0, 8.41, 12.68], [-0.0, 0.0, 12.68], [-2.72, 8.22, 12.68], [-2.72, 4.57, 12.68], [-2.72, 4.37, 15.39], [-2.72, 8.41, 15.39], [0.0, 6.39, 15.39], [0.0, 8.22, 15.39], [-5.43, 4.57, 15.39], [-5.43, 4.37, 18.11], [0.0, 8.41, 18.11], [-2.72, 6.39, 18.11], [-2.72, 8.22, 18.11], [-2.72, 4.57, 18.11], [-2.72, 4.37, 20.83], [-2.72, 8.41, 20.83], [0.0, 6.39, 20.83], [0.0, 8.22, 20.83], [-5.43, 4.57, 20.83], [-5.43, 4.37, 23.54], [0.0, 8.41, 23.54], [-2.72, 6.39, 23.54], [-2.72, 8.22, 23.54], [-2.72, 4.57, 23.54], [-2.72, 4.38, 26.17], [-2.71, 8.41, 26.18], [-0.01, 6.4, 26.25], [-0.01, 8.24, 26.29], [-5.43, 4.56, 26.3], [-5.42, 4.41, 28.88], [0.03, 8.42, 28.87], [-2.71, 6.39, 28.97], [-2.69, 8.22, 29.08], [-2.74, 4.57, 29.03], [-5.31, 10.11, 43.16], [-7.58, 7.16, 42.99], [0.34, 3.3, 42.29], [2.04, 5.51, 41.25], [-0.87, 1.69, 40.63], [-5.93, 9.29, 40.39], [1.88, 5.3, 38.52], [-0.46, 2.23, 38.31], [-6.08, 9.09, 37.7], [1.03, 7.01, 36.59], [-7.31, 7.47, 35.99], [1.21, 4.42, 35.75], [0.84, 6.77, 33.96], [-6.89, 8.07, 33.69], [1.03, 4.21, 32.94], [-8.12, 6.43, 32.15], [-0.23, 2.38, 31.05], [-5.13, 10.49, 31.04], [0.13, 5.85, 43.16], [-2.15, 2.9, 42.99], [-2.37, 5.43, 42.29], [-0.68, 7.64, 41.25], [-3.58, 3.82, 40.63], [-0.5, 5.03, 40.39], [-0.83, 7.43, 38.52], [-3.18, 4.36, 38.31], [-0.65, 4.83, 37.7], [-1.69, 9.14, 36.59], [-1.87, 3.21, 35.99], [-1.51, 6.54, 35.76], [-1.88, 8.89, 33.93], [-1.45, 3.77, 33.67], [-1.67, 6.31, 32.97], [-2.69, 2.14, 32.14], [-2.92, 4.58, 31.13], [0.29, 6.14, 31.1], [-2.59, 7.98, 43.16], [-4.86, 5.03, 42.99], [-5.09, 7.56, 42.29], [-3.39, 9.77, 41.25], [-6.3, 5.95, 40.63], [-3.22, 7.16, 40.39], [-3.55, 9.56, 38.52], [-5.89, 6.49, 38.31], [-3.37, 6.96, 37.7], [-4.4, 11.27, 36.59], [-4.59, 5.34, 35.99], [-4.23, 8.67, 35.76], [-4.6, 11.01, 33.93], [-4.15, 5.9, 33.69], [-4.41, 8.41, 32.98], [-5.41, 4.28, 32.14], [-5.65, 6.69, 31.25], [-2.43, 8.26, 31.09]], "relaxed_positions_A": [[0.0, 4.3, 7.3], [-5.43, 8.48, 7.3], [2.71, 6.39, 7.24], [-0.0, 1.82, 7.35], [-5.44, 10.96, 7.35], [-5.43, 10.77, 9.98], [-0.0, 2.02, 9.98], [-5.43, 6.39, 9.94], [-5.43, 8.21, 9.94], [-0.01, 4.57, 9.95], [0.0, 4.37, 12.68], [-5.43, 8.41, 12.68], [-2.72, 6.39, 12.68], [0.0, 1.83, 12.68], [-5.43, 10.96, 12.68], [-5.43, 10.76, 15.39], [0.0, 2.02, 15.39], [-5.43, 6.39, 15.39], [-5.43, 8.22, 15.39], [0.0, 4.57, 15.39], [0.0, 4.37, 18.11], [-5.43, 8.41, 18.11], [0.0, 0.0, 18.11], [0.0, 1.83, 18.11], [-5.43, 10.96, 18.11], [-5.43, 10.76, 20.83], [0.0, 2.02, 20.83], [-5.43, 6.39, 20.83], [-5.43, 8.22, 20.83], [0.0, 4.57, 20.83], [0.0, 4.37, 23.54], [-5.43, 8.41, 23.54], [0.0, 0.0, 23.54], [0.0, 1.83, 23.54], [-5.43, 10.96, 23.54], [-5.43, 10.79, 26.25], [-0.01, 1.98, 26.24], [-5.43, 6.39, 26.25], [-5.42, 8.22, 26.25], [-0.01, 4.56, 26.23], [-0.02, 4.38, 28.82], [-5.48, 8.4, 28.87], [-0.02, -0.0, 29.2], [-0.06, 1.88, 28.95], [-5.42, 10.88, 29.01], [-5.43, 4.3, 7.3], [0.0, 8.48, 7.3], [-2.72, 6.39, 7.24], [-2.72, 8.21, 7.35], [-2.73, 4.57, 7.35], [-2.72, 4.38, 9.98], [-2.72, 8.41, 9.98], [-0.0, 6.39, 9.94], [-0.0, 8.21, 9.94], [-5.44, 4.57, 9.95], [-5.43, 4.37, 12.68], [0.0, 8.41, 12.68], [0.0, 0.0, 12.68], [-2.72, 8.22, 12.68], [-2.72, 4.57, 12.68], [-2.72, 4.37, 15.39], [-2.72, 8.41, 15.39], [0.0, 6.39, 15.39], [0.0, 8.22, 15.39], [-5.43, 4.57, 15.39], [-5.43, 4.37, 18.11], [0.0, 8.41, 18.11], [-2.72, 6.39, 18.11], [-2.72, 8.22, 18.11], [-2.72, 4.57, 18.11], [-2.72, 4.37, 20.83], [-2.72, 8.41, 20.83], [0.0, 6.39, 20.83], [0.0, 8.22, 20.83], [-5.43, 4.57, 20.83], [-5.43, 4.37, 23.54], [0.0, 8.41, 23.54], [-2.72, 6.39, 23.54], [-2.72, 8.22, 23.54], [-2.72, 4.57, 23.54], [-2.73, 4.37, 26.21], [-2.72, 8.4, 26.22], [-0.02, 6.39, 26.23], [-0.02, 8.22, 26.24], [-5.44, 4.56, 26.25], [-5.44, 4.42, 28.89], [0.01, 8.39, 28.88], [-2.76, 6.38, 28.95], [-2.72, 8.21, 29.09], [-2.76, 4.55, 29.02], [-5.27, 10.12, 43.16], [-7.55, 7.18, 42.99], [0.37, 3.31, 42.3], [2.07, 5.52, 41.25], [-0.84, 1.7, 40.63], [-5.9, 9.31, 40.4], [1.92, 5.31, 38.52], [-0.43, 2.25, 38.31], [-6.05, 9.1, 37.71], [1.06, 7.03, 36.6], [-7.27, 7.48, 36.0], [1.24, 4.44, 35.77], [0.87, 6.79, 33.95], [-6.85, 8.09, 33.7], [1.06, 4.24, 32.97], [-8.07, 6.46, 32.11], [-0.25, 2.39, 31.01], [-5.1, 10.47, 31.05], [0.16, 5.86, 43.16], [-2.11, 2.92, 42.99], [-2.34, 5.44, 42.3], [-0.65, 7.65, 41.25], [-3.55, 3.83, 40.63], [-0.47, 5.04, 40.4], [-0.8, 7.44, 38.52], [-3.14, 4.38, 38.31], [-0.62, 4.84, 37.71], [-1.66, 9.16, 36.6], [-1.84, 3.22, 36.0], [-1.47, 6.56, 35.76], [-1.87, 8.88, 33.91], [-1.41, 3.79, 33.66], [-1.65, 6.34, 32.96], [-2.65, 2.15, 32.14], [-2.91, 4.58, 31.11], [0.32, 6.15, 31.1], [-2.56, 7.99, 43.16], [-4.83, 5.05, 42.99], [-5.06, 7.57, 42.3], [-3.36, 9.78, 41.25], [-6.27, 5.96, 40.63], [-3.19, 7.18, 40.4], [-3.52, 9.57, 38.52], [-5.86, 6.51, 38.31], [-3.34, 6.97, 37.71], [-4.37, 11.29, 36.6], [-4.56, 5.35, 36.0], [-4.19, 8.69, 35.77], [-4.58, 11.02, 33.91], [-4.13, 5.89, 33.67], [-4.38, 8.41, 33.0], [-5.4, 4.27, 32.14], [-5.63, 6.67, 31.18], [-2.42, 8.28, 31.09]], "largest_force_eV_per_A": 0.057}, "notes_on_the_results": {"warnings": ["The Fermi level has reached r²SCAN's own conduction band, whose carriers hold it back, so the barriers are less sure. The edges are read just behind the relaxed atoms.", "A negative barrier's size isn't reliable, since the edges were corrected after the charge had settled, and the k-mesh misses the band's extremum. It means that there is little or no barrier, and that the other is about the gap.", "TaAs₂ has few states at its Fermi level, which its faces, strain or doping can therefore move, and it's calculated without spin–orbit coupling."]}, "run_times": ["structure search with the learned potential PET-MAD and D3 (144 atoms): 288 s on 16 vCPUs (AMD EPYC).", "r²SCAN+rVV10 potentials and edges of a bulk crystal in our DFT code (5 atoms): 4 s on 16 vCPUs (AMD EPYC).", "HSE06 band edges of a bulk crystal in our DFT code (5 atoms): 6 s on 16 vCPUs (AMD EPYC).", "r²SCAN+rVV10 relaxation of a slab in our DFT code, 3 runs (54 to 144 atoms): 71 to 762 s each on 16 vCPUs (AMD EPYC, Intel Xeon).", "r²SCAN+rVV10 single point of a slab in our DFT code, 2 runs (90 to 144 atoms): 293 to 573 s each on 60 vCPUs (AMD EPYC, Intel Xeon).", "r²SCAN+rVV10 single point of a slab in our DFT code (54 atoms): 193 s on 16 vCPUs (Intel Xeon)."]}